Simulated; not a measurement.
{"formula": "Sr3TaP3O", "space_group": "Pnma", "property": "effective masses", "method": {"name": "r²SCAN+rVV10 without spin–orbit coupling or phonons, as the bare bands' conductivity masses, averaged over each edge's carriers at 300 K", "program": "The DFT code and BoltzTraP2 26.3.1", "known_error": "In our tests against HSE06 with spin–orbit coupling, r²SCAN's mean masses were 8% off for the electrons of 12 semiconductors and 13% off for the holes of nine, which were mostly too light."}, "notes": ["A carrier's mass is the harmonic mean over directions.", "The distance to the next band is the least at one k-point, among the states within 0.1 eV of the edge.", "Coordinates of k are in the reciprocal axes of the conventional cell.", "The remaining notes are on the crystal's structure and ground state.", "The gap in r²SCAN+rVV10 is typically 20 to 30% too narrow, by our tests."], "caution": "Some of these results are doubtful; see the notes after them.", "structure": {"cell": {"a": 6.275, "b": 10.483, "c": 12.683}, "sites": [["Sr", "4c", 0.2332, 0.25, 0.1312], ["Sr", "8d", 0.2499, 0.542, 0.3707], ["Ta", "4c", 0.163, 0.25, 0.5497], ["P", "4c", 0.2384, 0.25, 0.3673], ["P", "8d", 0.2393, 0.55, 0.1231], ["O", "4c", 0.3641, 0.25, 0.9455]], "relaxed_in": "r²SCAN+rVV10", "starting_structure": "a guess, made by putting other elements into another crystal's structure, and relaxing or resizing it with learned potentials"}, "values": {"electron_mass_mₑ": 0.85, "electron_masses_by_direction_mₑ": {"along a": 0.56, "along b": 0.93, "along c": 1.5}, "electron_density_of_states_mass_mₑ": 1.8, "effective_density_of_conduction_states_at_300_K_per_cm3": 6.3e+19, "conduction_bottom_at": "near k = (0, 0.33, 0.17)", "distance_to_the_next_conduction_band_eV": 0.0, "hole_mass_mₑ": 1.1, "hole_masses_by_direction_mₑ": {"along c": 0.73, "along a": 0.89, "along b": 3.9}, "hole_density_of_states_mass_mₑ": 1.7, "effective_density_of_valence_states_at_300_K_per_cm3": 5.5e+19, "valence_top_at": "near k = (0, 0.22, 0)", "distance_to_the_next_valence_band_eV": 0.0}, "ground_state": {"method": "r²SCAN+rVV10", "program": "dft", "energy_above_hull_meV_per_atom": 0, "magnetic_order": "none"}, "notes_on_the_results": {"notes": ["HSE06 puts the valence top at Γ, so the holes' masses may differ from these."]}, "run_times": {"this_property": ["r²SCAN+rVV10 single point with band energies, 7 runs (32 atoms, 12 k-points): from 12 s (bands at 2 k-points) to 94 s (bands at 320 k-points) on 16 vCPUs (AMD EPYC), summing to 6.2 min.", "BoltzTraP2, band interpolation and Boltzmann transport (32 atoms, 14 bands, 572 irreducible k-points): 6 s on 4 vCPUs (Intel Xeon).", "Together these used 1.7 vCPU-hours."]}}